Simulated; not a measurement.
{"film": "amorphous In–Ga–Zn oxide (In:Ga:Zn = 1:3:2)", "defect": "an oxygen vacancy", "series": "Oxygen vacancies in amorphous In–Ga–Zn oxide (In:Ga:Zn = 1:3:2), from site to site", "method": "Plane-wave PAW DFT in our DFT code, at the one k-point (¼, ¼, ¼) and at the film's own fixed lattice. r²SCAN found the structures, with the middle of a smooth cutoff at 330 eV in the searches and then at 540 eV. HSE06, DD-PBE0 and HISS are single points at those structures, at 510 eV. DD-PBE0 has 1/ε∞ = 0.294 of exact exchange, by the film's calculated ε∞, and HISS is a double range-separated hybrid. An even number of electrons was relaxed without spin, and then tested for a lower magnetic state in r²SCAN, but in the hybrids only at saddles with a narrow gap. \"HSE06, relaxed\" is no single point, but has each structure converged again in HSE06. At each charge DFT relaxed starting structures about the site, and for a full shell that stayed there a learned potential proposed more. The lowest form at the site was taken, which needn't be the lowest in the cell. Where hops were searched, it then settled, step by step, into any lower minimum that it reaches with its electrons kept, either over less than 0.2 eV or, if that minimum is no hop away, by a way no higher than its lowest hop. Values are for the settled form unless they say otherwise. A vacancy lies at that O site of the perfect film which is left over when all O are matched to those by the least movement, so it can move while trapped electrons stay on some of the same metals. An ionised one often settles at another site, and its main level then includes that move. Annealing, which wasn't done, would let an ionised one find lower sites and the glass close up further about it, and so raise its levels. A hop moves an O or H by over 1.5 Å to another site, or changes what an H is bonded to. It keeps any trapped electrons at every minimum and saddle on its way, and in r²SCAN has a barrier back of at least 0.15 eV. Its barrier is r²SCAN's highest saddle over the start, with no zero-point energy or correction for images. Where it has several, those within 0.1 eV of that one were tested too, and some lower ones, as where its prefactor is large. Its rate adds the waiting time over any of them that lengthens the wait by a quarter or more in some method. An untested one may still be the slowest. A rate is along that one way, and counts no time in any minimum but the start. A hop's end may fall further. A single hop may be undone, so these aren't the activation energies of diffusion. Climbing-image nudged elastic bands (NEBs) ran towards the likeliest neighbouring minima. A saddle was sought at each hump, and any that converged was relaxed down both sides, until saddles, or NEBs with no hump, joined the two ends, or a few rounds had run. The lowest hops found are given, with each sort of end in turn. Rates are from harmonic transition-state theory with quantum modes and no thermal expansion, times Skodje and Truhlar's tunnelling factor for a parabolic barrier. A prefactor is one saddle's rate divided by exp(−barrier/kT), so it includes the zero-point energy, which the barrier leaves out. Every method's rate has r²SCAN's prefactor, in which any other mode within 15 cm⁻¹ of zero counts as 15. The modes are the whole cell's, at the lower cutoff. Structures and charges are r²SCAN's. In, Ga and Zn count as bonded to O within 2.65, 2.35 and 2.5 Å, and to H within 2.45, 2.2 and 2.25. A bond to O is broken or made if it passes that by 0.15 Å on both sides. Coordinates are in Å from the O, the vacant site, the H or the middle of two H.", "film's_making": "The film is modelled by 8 cubic, periodic and stoichiometric cells of 168 atoms, with no surface and no hydrogen of their own. A learned potential cooled each from a melt, at 10 K/ps from 1,900 to 700 K, at no pressure. r²SCAN relaxed the cells to zero pressure, though a cube keeps a shear stress of about 1 GPa, and aged them: it put a vacancy (neutral, and +2) or a proton at each O, or a hydride beside each metal atom, relaxed, undid that and relaxed again, and kept any form that was over 0.04 eV lower with no O–O or metal–metal bond. A wider search can still find lower ones. A sputtered or ALD film isn't made so, and its structure may differ.", "known_errors": "At 34 sites r²SCAN's search was repeated with twice the effort and another seed. Of their 50 lowest barriers, 37 stayed within 0.05 eV. The rest moved by a median of 24%, and three several-fold, mostly as the defect began in another form. At the full cutoff and with opposite finite differences, 12 hops' r²SCAN prefactors moved by 0.08 of a decade (root mean square; 20%), but the harmonic approximation itself wasn't tested. Converged again in cells eight times as large, in r²SCAN at the lower cutoff, 61 barriers moved by 0.10 eV (root mean square; 12% of their mean), and most where the defect rearranges the film widely. Nine more had saddles whose filled level lay over r²SCAN's conduction edge or within 0.3 eV of it, and at least four of those ionised. Even with their electrons kept at the defect, the nine fell by 25% on average (17% in HSE06 at those structures), and two by over 75%. At the same structures, 31 r²SCAN barriers differed in VASP by 0.05 eV (root mean square; 6%). Against the RPA at the same structures, 36 barriers of defects with H were on average 12% lower in r²SCAN, and 7 to 8% in HSE06 and DD-PBE0, while HISS's scattered by 12%. For 24 of bare vacancies, the root mean square difference was 5% in HSE06 and DD-PBE0, 10% in r²SCAN and 14% in HISS. ", "lab_check": "We found no measured barrier or rate that is known to be this defect's, so these values are unchecked. Models of films' anneals and transistors' drift that were built on like calculations have missed their tests against measurements.", "cell": {"atoms": "In12 Ga36 Zn24 O96", "side_Å": 12.77, "film's_density_g/cm³": 5.48}, "site": "cell 6, site 134 (Ga2Zn), an O that was chosen at random, apart from its cell's others", "charges": [{"charge": "+2", "start": {"vacant_O_site_in_the_perfect_film": {"its_metals_(and_how_many_O_each_has)": "Ga at 1.82 Å (4 O), Ga at 1.83 Å (4 O), Zn at 1.99 Å (5 O)", "Bader_charge_e": -1.31, "electron's_potential_energy_over_the_mean_at_O_eV": -0.18}}, "search": "12 relaxations at neighbouring places, 25 NEBs and 28 saddles", "hops": [{"hop": "the vacancy moves", "saddles_on_the_way": 3, "at_the_highest": "a rearrangement on the way", "film's_change": {"furthest_move": "O by 2.50 Å", "move_over_0.5_Å": "2 O, 1 Ga and 1 Zn", "bonds_broken": "1 In–O, 1 Ga–O and 1 Zn–O", "bonds_made": "2 Ga–O and 1 Zn–O"}, "saddle": {"its_unstable_mode_moves_most": "O", "moving_O's_metals": "Ga at 1.82 Å (4 O), Ga at 1.84 Å (4 O)", "atoms_within_3.5_Å_of_the_moving_O_xyz": "O 0.00 0.00 0.00; Ga 0.39 0.40 -1.73; Ga -0.90 0.87 1.35; Zn 2.44 0.70 0.73; O -0.87 -0.75 -2.49; Ga -1.90 -1.52 -1.28; O -0.57 -0.04 2.88; O -0.76 2.67 1.07; O -0.31 2.03 -2.19; O 2.04 -0.14 -2.41; O 1.69 1.46 2.29; O -2.80 0.74 1.49; O 1.30 -2.82 -1.45; Zn -0.79 3.29 -0.79; O -3.36 -0.78 -0.53; O 0.97 -2.91 1.68", "imaginary_wavenumber_cm⁻¹": 153}, "end": {"metals_about_the_emptied_site": "InGaZn2"}, "end_over_the_start_eV": {"r²SCAN": -0.54, "HSE06": -0.52, "DD-PBE0": -0.5, "HISS": -0.49, "HSE06, relaxed": -0.52}, "barrier_eV": {"r²SCAN": 0.45, "HSE06": 0.48, "DD-PBE0": 0.5, "HISS": 0.55, "HSE06, relaxed": 0.47}, "barrier's_range_across_methods": {"eV": 0.1, "percent_of_their_mean": 21}, "zero-point_change_eV": -0.05, "rates": {"100 °C": {"prefactor_THz": 41.0, "log10_of_the_rate_per_second": {"r²SCAN": 7.6, "HSE06": 7.2, "DD-PBE0": 6.9, "HISS": 6.2, "HSE06, relaxed": 7.2}, "range_in_decades": 1.4}, "250 °C": {"prefactor_THz": 36.0, "log10_of_the_rate_per_second": {"r²SCAN": 9.2, "HSE06": 9.0, "DD-PBE0": 8.7, "HISS": 8.3, "HSE06, relaxed": 9.0}, "range_in_decades": 1.0}, "400 °C": {"prefactor_THz": 34.0, "log10_of_the_rate_per_second": {"r²SCAN": 10.2, "HSE06": 10.0, "DD-PBE0": 9.8, "HISS": 9.4, "HSE06, relaxed": 10.0}, "range_in_decades": 0.8}}}, {"hop": "the vacancy moves", "saddles_on_the_way": 3, "film's_change": {"furthest_move": "O by 2.14 Å", "move_over_0.5_Å": "7 O, 2 Ga, 1 In and 3 Zn", "bonds_broken": "1 In–O, 2 Ga–O and 4 Zn–O", "bonds_made": "1 In–O, 1 Ga–O and 2 Zn–O"}, "saddle": {"its_unstable_mode_moves_most": "O", "moving_O's_metals": "Ga at 1.82 Å (4 O), Zn at 2.05 Å (5 O), Zn at 2.06 Å (4 O)", "atoms_within_3.5_Å_of_the_moving_O_xyz": "O 0.00 0.00 0.00; Ga 1.56 -0.13 0.92; Zn -1.40 -0.99 -1.11; Zn -1.28 1.50 0.60; O -2.64 0.44 -0.39; Ga -0.07 1.94 -2.02; O -1.02 0.57 -2.66; O 1.14 0.42 2.73; O -1.10 2.82 -0.88; O 2.80 -1.53 0.12; O 2.92 1.08 0.89; In -0.90 -2.69 1.63; O 0.76 -3.25 0.31; O -2.20 -2.66 -0.02", "imaginary_wavenumber_cm⁻¹": 98}, "end": {"metals_about_the_emptied_site": "InGa2Zn"}, "end_over_the_start_eV": {"r²SCAN": -0.15, "HSE06": -0.07, "DD-PBE0": 0.0, "HISS": 0.07}, "barrier_eV": {"r²SCAN": 0.49, "HSE06": 0.6, "DD-PBE0": 0.68, "HISS": 0.78, "HSE06, relaxed": 0.59}, "barrier's_range_across_methods": {"eV": 0.29, "percent_of_their_mean": 46}, "zero-point_change_eV": -0.08, "other_saddles_that_slow_it": [{"over_r²SCAN's_highest_eV": {"r²SCAN": -0.04, "HSE06": -0.12, "DD-PBE0": -0.18, "HISS": -0.23}, "imaginary_wavenumber_cm⁻¹": 153, "zero-point_change_eV": -0.05, "prefactor_THz": {"100 °C": 41.0, "250 °C": 36.0, "400 °C": 34.0}}], "rates": {"100 °C": {"prefactor_THz": 100.0, "log10_of_the_rate_per_second": {"r²SCAN": 7.2, "HSE06": 5.9, "DD-PBE0": 4.9, "HISS": 3.5, "HSE06, relaxed": 6.0}, "range_in_decades": 3.7}, "250 °C": {"prefactor_THz": 78.0, "log10_of_the_rate_per_second": {"r²SCAN": 8.9, "HSE06": 8.1, "DD-PBE0": 7.4, "HISS": 6.4, "HSE06, relaxed": 8.1}, "range_in_decades": 2.5}, "400 °C": {"prefactor_THz": 68.0, "log10_of_the_rate_per_second": {"r²SCAN": 9.9, "HSE06": 9.3, "DD-PBE0": 8.7, "HISS": 8.0, "HSE06, relaxed": 9.3}, "range_in_decades": 1.9}}, "notes": ["At the end, relaxing in HSE06 led to another structure, with a move of 0.8 Å, so that has no value.", "Its rates count the other saddle given too, while the barrier and the prefactor beside them are those of r²SCAN's highest alone. A height over it is from single points at both saddles, as the search left them, with spin tested only at a narrow gap. Relaxed HSE06 takes HSE06's."]}, {"hop": "the vacancy moves", "saddles_on_the_way": 2, "film's_change": {"furthest_move": "O by 1.66 Å", "move_over_0.5_Å": "4 O, 3 Ga and 2 Zn", "bonds_broken": "4 Ga–O and 1 Zn–O", "bonds_made": "2 Ga–O and 2 Zn–O"}, "saddle": {"its_unstable_mode_moves_most": "O", "moving_O's_metals": "Ga at 1.89 Å (4 O), Ga at 2.07 Å (4 O), In at 2.28 Å (6 O)", "atoms_within_3.5_Å_of_the_moving_O_xyz": "O 0.00 0.00 0.00; Ga -0.07 1.52 -1.13; Ga 0.02 -2.01 -0.49; In -1.14 -0.49 1.91; Ga 1.79 1.02 1.28; O -2.01 1.40 -1.08; O -0.01 -2.32 1.35; O 0.62 0.41 2.67; O 1.79 -2.03 -0.71; O 1.18 0.99 -2.40; Zn -2.72 -0.53 -1.26; O -2.93 -0.57 0.75; O 2.33 2.05 -0.09; Zn -2.91 1.61 0.63; O 2.96 -0.37 1.67; O -1.82 1.51 2.47", "imaginary_wavenumber_cm⁻¹": 104}, "end": {"metals_about_the_emptied_site": "InGa2"}, "end_over_the_start_eV": {"r²SCAN": 0.31, "HSE06": 0.32, "DD-PBE0": 0.34, "HISS": 0.37, "HSE06, relaxed": 0.32}, "barrier_eV": {"r²SCAN": 0.76, "HSE06": 0.87, "DD-PBE0": 0.92, "HISS": 1.04, "HSE06, relaxed": 0.87}, "barrier's_range_across_methods": {"eV": 0.28, "percent_of_their_mean": 32}, "zero-point_change_eV": -0.08, "rates": {"100 °C": {"prefactor_THz": 40.0, "log10_of_the_rate_per_second": {"r²SCAN": 3.4, "HSE06": 1.9, "DD-PBE0": 1.2, "HISS": -0.4, "HSE06, relaxed": 1.8}, "range_in_decades": 3.8}, "250 °C": {"prefactor_THz": 29.0, "log10_of_the_rate_per_second": {"r²SCAN": 6.2, "HSE06": 5.1, "DD-PBE0": 4.6, "HISS": 3.4, "HSE06, relaxed": 5.1}, "range_in_decades": 2.7}, "400 °C": {"prefactor_THz": 25.0, "log10_of_the_rate_per_second": {"r²SCAN": 7.7, "HSE06": 6.9, "DD-PBE0": 6.5, "HISS": 5.6, "HSE06, relaxed": 6.9}, "range_in_decades": 2.1}}}]}, {"charge": "0", "start": {"vacant_O_site_in_the_perfect_film": {"its_metals_(and_how_many_O_each_has)": "Ga at 1.82 Å (4 O), Ga at 1.83 Å (4 O), Zn at 1.99 Å (5 O)", "Bader_charge_e": -1.31, "electron's_potential_energy_over_the_mean_at_O_eV": -0.18}, "trapped_electrons": {"in_a_bond_whose_level_is_mixed_with_r²SCAN's_highest_valence_state,_or_lies_under_it": "Ga with 3 O (and gains 0.56 e), Ga with 3 O (and gains 0.61 e)", "closest_of_those_metals": "Ga–Ga at 2.66 Å, against 3.31 in the perfect film"}}, "search": "13 relaxations at neighbouring places, 20 NEBs and 19 saddles", "ionising": "It can give electrons to the conduction band. In r²SCAN the lowest such way found has its top 1.74 eV over the start. That is only an upper bound, and has no rate, since the band lies well over its true edge at this k-point.", "hops": [{"hop": "the vacancy moves", "saddles_on_the_way": 1, "film's_change": {"furthest_move": "O by 1.67 Å", "move_over_0.5_Å": "6 O, 1 Zn and 1 Ga", "bonds_broken": "3 In–O and 2 Zn–O", "bonds_made": "2 Ga–O and 2 Zn–O"}, "saddle": {"its_unstable_mode_moves_most": "O", "moving_O's_metals": "Ga at 1.81 Å (3 O), In at 2.15 Å (5 O), Ga at 2.30 Å (4 O)", "atoms_within_3.5_Å_of_the_moving_O_xyz": "O 0.00 0.00 0.00; Ga -1.31 -0.31 1.21; In 1.93 -0.92 -0.20; Ga -1.82 0.84 -1.13; O 1.42 -0.30 -2.16; O -1.85 -2.04 0.57; O 0.35 3.03 -0.29; O 1.15 -2.84 0.41; O -0.81 -0.34 3.06; O -1.00 1.77 -2.50; Ga -0.52 -3.19 -0.27; O 2.86 -0.53 1.74", "imaginary_wavenumber_cm⁻¹": 104}, "end": {"trapped_electrons": {"of_the_highest_filled_level": "Ga with 3 O has 21% (and gains 0.72 e), Zn with 3 O has 19% (and gains 0.44 e)", "closest_of_those_metals": "Ga–Zn at 2.37 Å, against 3.14 in the perfect film"}, "metals_about_the_emptied_site": "In2Ga"}, "end_over_the_start_eV": {"r²SCAN": 1.34, "HSE06": 1.45, "DD-PBE0": 1.5, "HISS": 1.61, "HSE06, relaxed": 1.4}, "barrier_eV": {"r²SCAN": 1.5, "HSE06": 1.59, "DD-PBE0": 1.63, "HISS": 1.71, "HSE06, relaxed": 1.58}, "barrier's_range_across_methods": {"eV": 0.21, "percent_of_their_mean": 13}, "zero-point_change_eV": -0.03, "rates": {"100 °C": {"prefactor_THz": 21.0, "log10_of_the_rate_per_second": {"r²SCAN": -6.9, "HSE06": -8.1, "DD-PBE0": -8.7, "HISS": -9.8, "HSE06, relaxed": -8.1}, "range_in_decades": 2.9}, "250 °C": {"prefactor_THz": 20.0, "log10_of_the_rate_per_second": {"r²SCAN": -1.1, "HSE06": -2.0, "DD-PBE0": -2.4, "HISS": -3.2, "HSE06, relaxed": -2.0}, "range_in_decades": 2.1}, "400 °C": {"prefactor_THz": 19.0, "log10_of_the_rate_per_second": {"r²SCAN": 2.1, "HSE06": 1.4, "DD-PBE0": 1.1, "HISS": 0.5, "HSE06, relaxed": 1.4}, "range_in_decades": 1.6}}}]}], "note_on_the_runs": "A run of rough relaxations has up to four, with the time of all and the steps of the longest.", "run_times": ["rough r²SCAN relaxations of a search, in our DFT code, 7 runs (167 atoms): 39 to 578 s each on 8 vCPUs (AMD EPYC).", "rough r²SCAN bands, with their saddles and descents, in our DFT code, 45 runs (167 atoms): 102 to 1,772 s each on 8 vCPUs (AMD EPYC, Intel Xeon).", "r²SCAN saddle search and single point, in our DFT code, 5 runs (167 atoms): 256 to 452 s each on 8 vCPUs (AMD EPYC, Intel Xeon).", "single points in HSE06, DD-PBE0, HISS, with the search for lower states, in our DFT code (167 atoms): 42 s on one H100.", "HSE06 saddle search and single point, in our DFT code (167 atoms): 40 s on one H100.", "r²SCAN relaxation and single point, in our DFT code, 4 runs (167 atoms): 206 to 389 s each on 8 vCPUs (AMD EPYC).", "single points in HSE06, DD-PBE0, HISS, with the search for lower states, in our DFT code, 7 runs (167 atoms): 44 to 53 s each on one H200.", "HSE06 relaxation and single point, in our DFT code, 4 runs (167 atoms): 20 to 27 s each on one H200.", "the whole cell's rough r²SCAN force constants, by finite differences, in our DFT code, 5 runs (167 atoms): 152 to 192 s each on one H200.", "the whole cell's rough r²SCAN force constants, by finite differences, in our DFT code (167 atoms): 172 s on one H100.", "HSE06 saddle search and single point, in our DFT code, 3 runs (167 atoms): 26 to 34 s each on one H200.", "single points in r²SCAN, HSE06, DD-PBE0, HISS, with the search for lower states, in our DFT code, 2 runs (167 atoms): 43 to 46 s each on one H100."]}